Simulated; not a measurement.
{"formula": "PaNbO5", "space_group": "P222_1", "property": "orbital make-up of the electronic states", "method": {"name": "r²SCAN, with Löwdin's projections of the states", "program": "our DFT code", "known_error": "In our tests on 61 crystals, our DFT code and VASP agreed within 0.05 eV on a centre and 1 point on a share nine times in ten, but another choice of orbitals often changes a share by 10 to 60% of itself, and typically moves a centre by 0.1 eV, or by 0.3 for an early metal's d and 0.7 for a metal's p."}, "notes": ["Our DFT code projects the states on free atoms' orbitals, made orthogonal by Löwdin's method, and our own script averages over energy, so counts and shares are approximate.", "A shell's centre is the mean energy of the middle 80% of its filled states, over all its element's atoms, and its marks are the means around their 10% and 90% points. Its count includes its share of the bonds, so a formally empty shell has one too.", "What a shell has below the lowest energy that is counted, as in the 2s bands of N, O and F, is left out, so its count can be short.", "Energies are from the valence-band top, and states are counted down to −12 eV. A shell may have gaps between its marks, so its centre is a mean and needn't be a level. Weight in a distant band can pull a mark far out, and the centre too.", "In reality the 5f states of Pa are much changed by spin–orbit coupling and by correlation, which are left out, so their figures are only a rough guide.", "The shares of the highest filled and the lowest empty state are means over any states that are degenerate with them. Those within 0.3 eV can differ, since a flatter band nearby can outweigh that state.", "The rest of the states lies in shells that aren't named, such as most elements' outer s, or in no orbital, as between the atoms. Most metals' empty p shells aren't projected on, so their neighbours' counts and shares take in part of that weight.", "The d shell of Pa is wide enough to take in part of the neighbours' states, so its weight in the filled states can be too high.", "The remaining notes are on the crystal's structure and ground state.", "Few compounds of Pa have been made, so a missing competing phase is likelier than usual.", "Where empty 5f levels set the gap, that in r²SCAN can be far narrower than a hybrid functional's, and we haven't tested it against measurement."], "structure": {"cell": {"a": 4.145, "b": 6.474, "c": 7.512}, "sites": [["Pa", "2c", 0, 0.4509, 0.25], ["Nb", "2a", 0.9155, 0, 0], ["O", "2a", 0.4907, 0, 0], ["O", "2c", 0, 0.0848, 0.25], ["O", "2d", 0.5, 0.4471, 0.25], ["O", "4e", 0.0106, 0.3025, 0.542]], "relaxed_in": "r²SCAN", "starting_structure": "a guess, made by putting other elements into another crystal's structure, and relaxing or resizing it with learned potentials"}, "values": {"filled_shells": {"Pa 6d": {"electrons_per_atom": 1.5, "centre_eV": -3.3, "lower_mark_eV": -4.6, "upper_mark_eV": -1.9}, "Pa 5f": {"electrons_per_atom": 1.4, "centre_eV": -2.02, "lower_mark_eV": -3.5, "upper_mark_eV": -0.8}, "Nb 4d": {"electrons_per_atom": 2.5, "centre_eV": -3.4, "lower_mark_eV": -4.8, "upper_mark_eV": -1.6}, "O 2p": {"electrons_per_atom": 4.7, "centre_eV": -2.24, "lower_mark_eV": -4.2, "upper_mark_eV": -0.7}}, "shares_within_0.3_eV_of_the_valence_band_top_percent": {"O 2p": 95, "Pa 5f": 2, "Nb 4d": 1, "the rest": 2}, "shares_within_0.3_eV_of_the_conduction_band_bottom_percent": {"Pa 5f": 51, "Nb 4d": 41, "O 2p": 6, "the rest": 2}, "shares_of_the_highest_filled_state_percent": {"O 2p": 98, "Pa 5f": 1, "Nb 4d": 1, "the rest": 1}, "shares_of_the_lowest_empty_state_percent": {"Nb 4d": 47, "Pa 5f": 46, "O 2p": 4, "Pa 6d": 1, "the rest": 2}}, "ground_state": {"method": "r²SCAN", "program": "our DFT code", "energy_above_hull_meV_per_atom": 0, "magnetic_order": "none"}, "run_times": {"this_property": ["Our DFT code, r²SCAN single point with density of states (14 atoms, 96 k-points, 1,008-point k-mesh for the density of states): 56 s on 16 vCPUs (Intel Xeon)."]}}